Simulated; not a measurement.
{"material": "I-42m Cu₂CdSnTe₄(103) on Immm Li₂PdO₂(001)", "family": "junctions of semiconductors and insulators", "design": {"substrate": "Li2PdO2", "film": "Cu2CdSnTe4", "fit": 1}, "method": "One abrupt interface between two stoichiometric slabs in vacuum, at 0 K, with the film strained to the substrate. Indices are on the axes of each space group's standard setting. Each crystal was relaxed beforehand in r²SCAN+rVV10 in VASP. The learned potential PET-MAD ranked its faces and endings, and with D3 chose the arrangement, and but for magnetic metals and some other magnets set the film's thinning and inner displacements and each slab's far face, which DFT holds as they are. r²SCAN+rVV10 in our DFT code (PAW, 480 eV, dipole correction) relaxed up to 6 Å on each side of the interface, and the same atoms of each slab alone, for up to three pairs of endings. The values are those of the pair with the highest work of separation less the cost of its two cuts, which is the potential's less what the bare slabs gain in DFT. Band edges are those of the unstrained bulk crystals in HSE06, plus any spin–orbit shift from r²SCAN in VASP, lined up by the atoms' potentials in each slab's middle, and followed to the interface along any field there.", "check_against_measurements": {"summary": "The valence offsets were compared with published measurements on 103 pairs, whatever face was measured, and the conduction offsets on 40, many of them derived from measured gaps. They were 0.91 and 0.93 eV off (root mean square). Half of the valence offsets were within 0.38 eV, but 19 missed by over 1 eV, and the worst by 3.9 eV. Sorted afterwards, those with a face that is said to be made neutral by a partly filled plane, or with a warning of a field, did no better than predicting no change, and those with a gap of over 6 eV were about 1.2 eV off. The work and the dipole are unchecked. About a fifth of the library was added after this comparison: most of its magnets, ordered alloys and semimetals, every crystal of over 24 atoms, and those with Pr, Nd or a noble gas.", "properties": {"valence offset": {"bar": "missed, with a mean error in a change of 0.92 eV, against a bar of 0.35 and 1.76 for predicting no change", "least_change_taken_as_resolved": "0.95 eV"}, "conduction offset": {"bar": "missed, with a mean error in a change of 0.70 eV, against a bar of 0.35 and 1.42 for predicting no change", "least_change_taken_as_resolved": "0.95 eV"}}}, "known_limit": "Our DFT code often warns that a k-mesh, which is shifted off Γ, lacks the crystal's symmetry. For 107 bulk crystals with that warning, the HSE06 gaps were within 0.1 eV of VASP's. Its effect on the slabs is untested.", "warnings": ["Spin–orbit coupling may close or invert Cu₂CdSnTe₄'s gap, which these edges don't allow for, so they may be out by a few tenths of an eV.", "Nothing tests how far the two crystals would react in time, or whether this interface could be grown. Other faces, endings or oxygen contents can give very different values."], "substrate": {"formula": "Li2PdO2", "space_group": "Immm", "lattice_lengths_A": [2.988, 3.732, 9.159], "face": "(001)", "cells_in_the_ending": 1, "outer_planes_before_relaxing": "Li, O at 0.4 Å, Pd at 1.8 Å", "on_the_relaxed_bare_face": "each element's outermost atom lies at a depth of 0.0 Å for Li, 0.1 Å for O and 1.5 Å for Pd", "hse06_gap_eV": 3.25, "r2scan_rvv10_gap_without_spin_orbit_coupling_eV": 1.61, "spin_orbit_coupling_included": true, "bare_ionisation_energy_eV": 5.16, "bare_electron_affinity_eV": 1.91}, "film": {"formula": "Cu2CdSnTe4", "space_group": "I-42m", "lattice_lengths_A": [6.214, 6.214, 12.35], "face": "(103)", "cells_in_the_ending": 1, "outer_planes_before_relaxing": "Te, Sn at 0.6 Å, CuTe at 1.3 Å, Te at 1.7 Å", "on_the_relaxed_bare_face": "each element's outermost atom lies at a depth of 0.0 Å for Te, 1.3 Å for Sn, 2.2 Å for Cu and 2.3 Å for Cd", "note": "The lattice lengths are the unstrained crystal's, and the bare levels the strained film's.", "hse06_gap_eV": 0.51, "r2scan_rvv10_gap_without_spin_orbit_coupling_eV": 0.17, "spin_orbit_coupling_included": true, "bare_ionisation_energy_eV": 5.0, "bare_electron_affinity_eV": 4.49}, "fit": "1 cell of Cu₂CdSnTe₄(103) on 6 of Li₂PdO₂(001), with [010] along [100], in 66.9 Å² and 206 atoms; the film is strained by +0.1% and −3.8% in the plane and +2.2% along its normal", "values": {"valence_offset_eV": 1.26, "conduction_offset_eV": -1.47, "work_of_separation_J_per_m2": 0.42, "shortest_distance_across_A": 2.17, "interface_dipole_eV": 1.11, "alignment": "straddling (type I), with the lower conduction edge in Cu₂CdSnTe₄ and the higher valence edge in Cu₂CdSnTe₄"}, "standard_errors": {"work_of_separation_J_per_m2": 0.01, "valence_offset_eV": 0.24, "conduction_offset_eV": 0.24, "interface_dipole_eV": 0.3, "shortest_distance_across_A": 0.11}, "definitions": {"valence_offset_eV": "The film's valence edge less the substrate's.", "conduction_offset_eV": "The film's conduction edge less the substrate's.", "work_of_separation_J_per_m2": "The energy to part the interface into two relaxed slabs, with the film still strained.", "shortest_distance_across_A": "The shortest distance between an atom of the substrate and one of the film.", "interface_dipole_eV": "How far joining raises the film's levels against the substrate's, from where a common vacuum level puts them.", "standard_errors": "Rough allowances for tied endings, a field in a slab, charge in r²SCAN's bands or a semimetal's gap on the k-mesh. They aren't statistical, and leave out the method's own error."}, "search": ["the learned potential PET-MAD, with D3's dispersion, relaxed 32 placings of 2 pairs of endings, and has a work of separation of 0.50 J/m² for this one", "Li₂PdO₂ ends, before relaxing and in one cell of its face, in Li, O at 0.4 Å, Pd at 1.8 Å", "Cu₂CdSnTe₄ ends, before relaxing and in one cell of its face, in Te, Sn at 0.6 Å, CuTe at 1.3 Å, Te at 1.7 Å"], "other_endings": ["in the same DFT with Cu₂CdSnTe₄ ending in CuTe, Cd at 0.9 Å, CuTe at 1.6 Å, Te at 2.0 Å, which ranks 0.02 J/m² behind: valence offset +0.78 eV, conduction offset −1.96 eV, dipole +0.52 eV and work of separation 0.40 J/m², with a bare ionisation energy of 4.89 eV for Cu₂CdSnTe₄ and Cu–O nearest across (its joined cell's furthest atom, of Cd, moved 0.93 Å; less sure, for a rearranged bare slab)", "another pair of endings ties with the first, in this ranking or in the potential's alone, so its values could have come first"], "bonding": "shortest distance across 2.17 Å (Sn–O, the film's atom first); contacts within 1.17 times their covalent radii and 0.7 Å of both atoms' shortest: Sn–O 1.5 per nm² at 2.17 Å, Te–Li 6.0 per nm² at 2.72–3.04 Å", "structure": {"cell_A": [[-5.977, 0.0, 0.0], [-2.988, -11.196, 0.0], [0.0, 0.0, 60.48]], "symbols": "Li O Pd O Li Li O Pd O Li Li O Pd O Li Li O Pd O Li Li O Pd O Li Li O Pd O Li Li O Pd O Li Li O Pd O Li Li O Pd O Li Li O Pd O Li Li O Pd O Li Li O Pd O Li Li O Pd O Li Li O Pd O Li Li O Pd O Li Li O Pd O Li Li O Pd O Li Li O Pd O Li Li O Pd O Li Li O Pd O Li Li O Pd O Li Li O Pd O Li Li O Pd O Li Li O Pd O Li Li O Pd O Li Li O Pd O Li Li O Pd O Li Li O Pd O Li Li O Pd O Li Li O Pd O Li Cu Te Cd Te Cu Te Sn Te Cu Te Cd Te Cu Te Sn Te Cu Te Cd Te Cu Te Sn Te Cu Te Cd Te Cu Te Sn Te Cu Te Cd Te Cu Te Sn Te Cu Te Cd Te Cu Te Sn Te Cu Te Cd Te Cu Te Sn Te", "substrate_atoms": 150, "positions_from_the_learned_potential_A": [[-4.49, -5.6, 6.8], [-4.48, -7.47, 6.94], [-5.98, -7.47, 8.29], [-4.48, -3.74, 9.69], [-4.48, -5.6, 10.16], [-5.97, -7.47, 11.04], [-5.98, -5.6, 11.49], [-4.48, -5.6, 12.88], [-5.98, -5.6, 14.26], [-5.98, -3.73, 14.71], [-4.48, -5.6, 15.62], [-4.48, -7.46, 16.07], [-5.98, -7.46, 17.46], [-4.48, -3.73, 18.84], [-4.48, -5.6, 19.29], [-2.99, -7.46, 20.2], [-2.99, -5.6, 20.65], [-4.48, -5.6, 22.04], [-5.97, -5.56, 23.42], [-5.95, -3.73, 23.93], [-4.48, -5.61, 24.75], [-4.49, -7.48, 25.12], [-5.98, -7.5, 26.53], [-4.45, -3.63, 28.19], [-4.5, -5.71, 27.91], [-4.49, -1.87, 6.8], [-4.48, -3.74, 6.94], [-5.98, -3.74, 8.29], [-4.48, -0.0, 9.69], [-4.48, -1.87, 10.16], [-5.97, -3.74, 11.04], [-5.98, -1.87, 11.49], [-4.48, -1.87, 12.88], [-5.98, -1.87, 14.26], [-5.98, -0.0, 14.71], [-4.48, -1.87, 15.62], [-4.48, -3.73, 16.07], [-5.98, -3.73, 17.46], [-4.48, -0.0, 18.84], [-4.48, -1.87, 19.29], [-2.99, -3.73, 20.2], [-2.99, -1.87, 20.65], [-4.48, -1.87, 22.04], [-5.98, -1.89, 23.43], [-5.97, -0.01, 23.87], [-4.48, -1.85, 24.79], [-4.49, -3.73, 25.34], [-5.98, -3.68, 26.74], [-7.47, -11.05, 27.95], [-4.59, -1.66, 28.15], [-1.5, -5.6, 6.8], [-7.47, -7.47, 6.94], [-2.99, -7.47, 8.29], [-1.5, -3.74, 9.69], [-1.5, -5.6, 10.16], [-2.99, -7.47, 11.04], [-2.99, -5.6, 11.49], [-7.47, -5.6, 12.88], [-2.99, -5.6, 14.26], [-2.99, -3.73, 14.71], [-1.49, -5.6, 15.62], [-7.47, -7.46, 16.07], [-2.99, -7.46, 17.46], [-1.49, -3.73, 18.84], [-7.47, -5.6, 19.29], [-5.98, -7.46, 20.2], [-5.98, -5.6, 20.65], [-7.47, -5.6, 22.04], [-2.99, -5.56, 23.42], [-2.99, -3.73, 23.93], [-7.46, -5.6, 24.76], [-7.45, -7.45, 25.12], [-2.98, -7.51, 26.5], [-1.51, -3.65, 28.06], [-7.44, -5.59, 28.24], [-1.5, -1.87, 6.8], [-1.5, -3.74, 6.94], [-2.99, -3.74, 8.29], [-1.5, -0.0, 9.69], [-1.5, -1.87, 10.16], [-2.99, -3.74, 11.04], [-2.99, -1.87, 11.49], [-1.49, -1.87, 12.88], [-2.99, -1.87, 14.26], [-2.99, -0.0, 14.71], [-1.49, -1.87, 15.62], [-1.49, -3.73, 16.07], [-2.99, -3.73, 17.46], [-1.49, -0.0, 18.84], [-1.49, -1.87, 19.29], [-5.98, -3.73, 20.2], [-5.98, -1.87, 20.65], [-1.49, -1.87, 22.04], [-2.99, -1.89, 23.43], [-2.99, -0.01, 23.87], [-1.49, -1.86, 24.77], [-1.48, -3.73, 25.33], [-2.97, -3.68, 26.73], [-4.5, -11.12, 27.95], [-1.52, -1.75, 28.35], [-4.49, -9.34, 6.8], [-1.5, -0.01, 6.94], [-2.99, -0.0, 8.29], [-4.48, -7.47, 9.69], [-4.48, -9.33, 10.16], [-2.99, -0.0, 11.04], [-5.98, -9.33, 11.49], [-4.48, -9.33, 12.88], [-5.98, -9.33, 14.26], [-5.98, -7.46, 14.71], [-4.48, -9.33, 15.62], [-4.48, -11.2, 16.07], [-2.99, 0.0, 17.46], [-4.48, -7.46, 18.84], [-4.48, -9.33, 19.29], [-2.99, -11.2, 20.2], [-2.99, -9.33, 20.65], [-4.48, -9.33, 22.04], [-5.98, -9.35, 23.4], [-5.97, -7.46, 23.82], [-4.48, -9.34, 24.74], [-1.5, -0.01, 25.2], [-5.99, -11.13, 26.6], [-4.45, -7.57, 27.84], [-4.42, -9.32, 28.41], [-7.48, -9.34, 6.8], [-4.48, -0.01, 6.94], [-5.98, -0.0, 8.29], [-7.47, -7.47, 9.69], [-7.47, -9.33, 10.16], [-5.97, -0.0, 11.04], [-2.99, -9.33, 11.49], [-7.47, -9.33, 12.88], [-2.99, -9.33, 14.26], [-2.99, -7.46, 14.71], [-7.47, -9.33, 15.62], [-7.47, -11.2, 16.07], [-5.98, 0.0, 17.46], [-7.47, -7.46, 18.84], [-7.47, -9.33, 19.29], [-5.98, -11.2, 20.2], [-5.98, -9.33, 20.65], [-7.47, -9.33, 22.04], [-2.99, -9.34, 23.4], [-2.98, -7.46, 23.83], [-7.47, -9.32, 24.73], [-7.48, -11.18, 25.2], [-3.0, -11.13, 26.61], [-7.49, -7.46, 27.86], [-7.47, -9.25, 28.26], [-4.55, -0.15, 52.81], [-6.16, -1.75, 53.68], [-5.09, -4.07, 52.42], [-6.55, -6.29, 53.05], [-4.96, -7.42, 51.57], [-5.75, -9.96, 51.92], [-1.59, -1.24, 51.33], [-2.95, -3.6, 50.69], [-7.18, -5.59, 50.67], [-2.92, -7.51, 50.14], [-7.44, -9.9, 49.64], [-5.99, -0.96, 49.0], [-4.46, -3.0, 48.72], [-5.98, -5.04, 48.46], [-4.47, -7.3, 47.84], [-5.98, -9.54, 47.22], [-1.49, -0.39, 46.96], [-3.0, -2.43, 46.69], [-1.47, -4.7, 46.08], [-3.01, -6.97, 45.48], [-7.47, -9.0, 45.2], [-2.99, -11.05, 44.95], [-4.47, -2.11, 44.34], [-5.98, -4.36, 43.71], [-4.47, -6.4, 43.46], [-5.99, -8.44, 43.18], [-4.46, -10.71, 42.58], [-3.01, -1.78, 41.97], [-1.49, -3.81, 41.7], [-2.99, -5.86, 41.44], [-7.46, -8.12, 40.83], [-3.0, -10.37, 40.2], [-4.47, -1.22, 39.95], [-5.99, -3.25, 39.68], [-4.46, -5.52, 39.07], [-6.0, -7.79, 38.47], [-4.48, -9.82, 38.19], [-2.99, -0.68, 37.94], [-1.48, -2.93, 37.32], [-3.0, -5.18, 36.69], [-7.46, -7.23, 36.44], [-3.0, -9.26, 36.17], [-4.46, -0.34, 35.56], [-5.97, -2.62, 34.98], [-4.45, -4.64, 34.65], [-5.97, -6.69, 34.47], [-4.46, -8.93, 33.78], [-2.92, -0.03, 33.24], [-1.36, -2.03, 32.91], [-3.02, -3.94, 32.65], [-1.73, -6.36, 32.26], [-3.09, -8.65, 31.36], [-7.78, -10.77, 31.68], [-6.12, -1.47, 30.74], [-4.69, -3.79, 30.35], [-5.78, -6.22, 30.29]], "relaxed_positions_A": [[-4.49, -5.6, 6.8], [-4.48, -7.47, 6.94], [-5.98, -7.47, 8.29], [-4.48, -3.74, 9.69], [-4.48, -5.6, 10.16], [-5.97, -7.47, 11.04], [-5.98, -5.6, 11.49], [-4.48, -5.6, 12.88], [-5.98, -5.6, 14.26], [-5.98, -3.73, 14.71], [-4.48, -5.6, 15.62], [-4.48, -7.46, 16.07], [-5.98, -7.46, 17.46], [-4.48, -3.73, 18.84], [-4.48, -5.6, 19.29], [-2.99, -7.46, 20.2], [-2.99, -5.6, 20.65], [-4.48, -5.6, 22.04], [-5.98, -5.56, 23.42], [-5.96, -3.72, 23.92], [-4.48, -5.61, 24.76], [-4.5, -7.47, 25.13], [-5.98, -7.49, 26.53], [-4.45, -3.65, 28.22], [-4.49, -5.72, 27.93], [-4.49, -1.87, 6.8], [-4.48, -3.74, 6.94], [-5.98, -3.74, 8.29], [-4.48, -0.0, 9.69], [-4.48, -1.87, 10.16], [-5.97, -3.74, 11.04], [-5.98, -1.87, 11.49], [-4.48, -1.87, 12.88], [-5.98, -1.87, 14.26], [-5.98, 0.0, 14.71], [-4.48, -1.87, 15.62], [-4.48, -3.73, 16.07], [-5.98, -3.73, 17.46], [-4.48, 0.0, 18.84], [-4.48, -1.87, 19.29], [-2.99, -3.73, 20.2], [-2.99, -1.87, 20.65], [-4.48, -1.87, 22.04], [-5.98, -1.89, 23.43], [-5.98, -0.0, 23.87], [-4.48, -1.84, 24.79], [-4.49, -3.72, 25.36], [-5.98, -3.69, 26.76], [-7.47, -11.06, 27.95], [-4.56, -1.67, 28.14], [-1.5, -5.6, 6.8], [-7.47, -7.47, 6.94], [-2.99, -7.47, 8.29], [-1.5, -3.74, 9.69], [-1.5, -5.6, 10.16], [-2.99, -7.47, 11.04], [-2.99, -5.6, 11.49], [-7.47, -5.6, 12.88], [-2.99, -5.6, 14.26], [-2.99, -3.73, 14.71], [-1.49, -5.6, 15.62], [-7.47, -7.46, 16.07], [-2.99, -7.46, 17.46], [-1.49, -3.73, 18.84], [-7.47, -5.6, 19.29], [-5.98, -7.46, 20.2], [-5.98, -5.6, 20.65], [-7.47, -5.6, 22.04], [-2.99, -5.56, 23.43], [-3.0, -3.72, 23.92], [-7.47, -5.6, 24.77], [-7.46, -7.45, 25.13], [-2.99, -7.51, 26.51], [-1.5, -3.67, 28.09], [-7.44, -5.62, 28.28], [-1.5, -1.87, 6.8], [-1.5, -3.74, 6.94], [-2.99, -3.74, 8.29], [-1.5, -0.0, 9.69], [-1.5, -1.87, 10.16], [-2.99, -3.74, 11.04], [-2.99, -1.87, 11.49], [-1.49, -1.87, 12.88], [-2.99, -1.87, 14.26], [-2.99, 0.0, 14.71], [-1.49, -1.87, 15.62], [-1.49, -3.73, 16.07], [-2.99, -3.73, 17.46], [-1.49, 0.0, 18.84], [-1.49, -1.87, 19.29], [-5.98, -3.73, 20.2], [-5.98, -1.87, 20.65], [-1.49, -1.87, 22.04], [-2.99, -1.89, 23.43], [-2.99, -0.01, 23.87], [-1.49, -1.85, 24.78], [-1.48, -3.72, 25.36], [-2.97, -3.69, 26.75], [-4.51, -11.12, 27.95], [-1.53, -1.75, 28.33], [-4.49, -9.34, 6.8], [-1.5, -0.01, 6.94], [-2.99, -0.0, 8.29], [-4.48, -7.47, 9.69], [-4.48, -9.33, 10.16], [-2.99, -0.0, 11.04], [-5.98, -9.33, 11.49], [-4.48, -9.33, 12.88], [-5.98, -9.33, 14.26], [-5.98, -7.46, 14.71], [-4.48, -9.33, 15.62], [-4.48, -11.2, 16.07], [-2.99, 0.0, 17.46], [-4.48, -7.46, 18.84], [-4.48, -9.33, 19.29], [-2.99, -11.2, 20.2], [-2.99, -9.33, 20.65], [-4.48, -9.33, 22.04], [-5.98, -9.34, 23.41], [-5.98, -7.46, 23.82], [-4.49, -9.34, 24.74], [-1.5, -0.01, 25.2], [-5.99, -11.14, 26.59], [-4.46, -7.57, 27.85], [-4.43, -9.33, 28.39], [-7.48, -9.34, 6.8], [-4.48, -0.01, 6.94], [-5.98, -0.0, 8.29], [-7.47, -7.47, 9.69], [-7.47, -9.33, 10.16], [-5.97, -0.0, 11.04], [-2.99, -9.33, 11.49], [-7.47, -9.33, 12.88], [-2.99, -9.33, 14.26], [-2.99, -7.46, 14.71], [-7.47, -9.33, 15.62], [-7.47, -11.2, 16.07], [-5.98, 0.0, 17.46], [-7.47, -7.46, 18.84], [-7.47, -9.33, 19.29], [-5.98, -11.2, 20.2], [-5.98, -9.33, 20.65], [-7.47, -9.33, 22.04], [-2.99, -9.34, 23.41], [-2.99, -7.46, 23.83], [-7.47, -9.32, 24.74], [-7.49, -11.18, 25.2], [-3.0, -11.15, 26.61], [-7.5, -7.46, 27.87], [-7.46, -9.26, 28.24], [-4.54, -0.15, 52.81], [-6.15, -1.75, 53.68], [-5.09, -4.07, 52.42], [-6.54, -6.29, 53.05], [-4.95, -7.42, 51.57], [-5.74, -9.96, 51.92], [-1.58, -1.24, 51.33], [-2.94, -3.6, 50.69], [-7.18, -5.59, 50.67], [-2.91, -7.51, 50.14], [-7.44, -9.9, 49.64], [-5.98, -0.96, 49.01], [-4.46, -3.0, 48.72], [-5.97, -5.04, 48.46], [-4.46, -7.3, 47.85], [-5.98, -9.54, 47.22], [-1.48, -0.4, 46.97], [-3.0, -2.43, 46.69], [-1.47, -4.7, 46.09], [-3.01, -6.97, 45.48], [-7.46, -9.0, 45.21], [-2.98, -11.05, 44.95], [-4.46, -2.11, 44.34], [-5.98, -4.36, 43.71], [-4.47, -6.4, 43.46], [-5.99, -8.44, 43.19], [-4.46, -10.71, 42.58], [-3.01, -1.78, 41.98], [-1.48, -3.81, 41.7], [-2.98, -5.86, 41.45], [-7.45, -8.12, 40.83], [-2.99, -10.37, 40.2], [-4.47, -1.22, 39.95], [-5.99, -3.25, 39.68], [-4.46, -5.52, 39.07], [-5.99, -7.79, 38.47], [-4.47, -9.82, 38.19], [-2.98, -0.68, 37.94], [-1.48, -2.93, 37.32], [-2.99, -5.18, 36.69], [-7.46, -7.23, 36.44], [-3.0, -9.26, 36.17], [-4.46, -0.34, 35.56], [-5.95, -2.63, 34.98], [-4.42, -4.65, 34.63], [-5.97, -6.68, 34.48], [-4.46, -8.93, 33.8], [-2.89, -0.06, 33.26], [-1.33, -2.05, 32.91], [-3.02, -3.92, 32.6], [-1.74, -6.35, 32.29], [-3.07, -8.67, 31.39], [-7.77, -10.78, 31.75], [-6.12, -1.43, 30.74], [-4.78, -3.78, 30.37], [-5.76, -6.26, 30.32]], "largest_force_eV_per_A": 0.067}, "run_times": ["structure search with the learned potential PET-MAD and D3 (206 atoms): 373 s on 16 vCPUs (AMD EPYC).", "r²SCAN+rVV10 potentials and edges of a bulk crystal in our DFT code, 2 runs (5 to 8 atoms): 8 to 11 s each on 16 vCPUs (AMD EPYC, Intel Xeon).", "HSE06 band edges of a bulk crystal in our DFT code, 2 runs (5 to 8 atoms): 6 to 22 s each on 16 vCPUs (AMD EPYC, Intel Xeon).", "r²SCAN+rVV10 relaxation of a slab in our DFT code, 5 runs (56 to 206 atoms): 110 to 1,188 s each on 16 vCPUs (Intel Xeon).", "r²SCAN+rVV10 single point of a slab in our DFT code, 5 runs (56 to 206 atoms): 62 to 522 s each on 16 vCPUs (Intel Xeon)."]}